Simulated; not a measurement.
{"material": "P6/mmm NbB₂(11-20) on I222 Ag₂BaSnS₄(010)", "family": "metals on semiconductors and insulators", "design": {"substrate": "Ag2BaSnS4", "film": "NbB2", "fit": 1}, "method": "One abrupt interface between two stoichiometric slabs in vacuum, at 0 K, with the film strained to the substrate. Indices are on the axes of each space group's standard setting. Each crystal was relaxed beforehand in r²SCAN+rVV10 in VASP. The learned potential PET-MAD ranked its faces and endings, and with D3 chose the arrangement, and but for magnetic metals and some other magnets set the film's thinning and inner displacements and each slab's far face, which DFT holds as they are. r²SCAN+rVV10 in our DFT code (PAW, 480 eV, dipole correction) relaxed up to 6 Å on each side of the interface, and the same atoms of each slab alone, for up to three pairs of endings. The values are those of the pair with the highest work of separation less the cost of its two cuts, which is the potential's less what the bare slabs gain in DFT. Band edges are those of the unstrained bulk crystals in HSE06, plus any spin–orbit shift from r²SCAN in VASP, lined up by the atoms' potentials in each slab's middle, and followed to the interface along any field there.", "check_against_measurements": {"summary": "The barriers were compared with published measurements on 249 pairs, whatever face was measured and with a pair's two barriers related by its measured gap, and were 0.45 eV off for electrons and 0.53 for holes (root mean square), with the largest misses on wide gaps. Their differences between two substrates under one metal beat predicting none, though for electrons only narrowly without the gaps of over 5 eV, but those between two metals on one substrate didn't: they were 0.44 eV off against 0.38, though 70% of those measured at 0.2 eV or more had the right sign. The works were compared with those of 62 pairs, mostly from liquid drops on ceramics or glass and then raised by 28% (the median by which the solid metals' calculated surface energies exceed their liquids' measured surface tensions), and were 0.76 J/m² too high on average, most of all on nitrides, SiC and diamond, and their differences were worse than predicting none (1.04 against 0.54 J/m²). The dipole is unchecked. Where two metals' barriers were calculated to differ by 0.65 eV or more, the measured difference was typically a third of that, so a ranking of metals is the calculation's, and may not hold in real contacts. The 25 electron barriers that were calculated at 0.6 eV or less, with 1.5 eV or more for holes, were 0.5 eV too low on average. About a fifth of the library was added after this comparison: most of its magnets, ordered alloys and semimetals, every crystal of over 24 atoms, and those with Pr, Nd or a noble gas. Eleven electron barriers with those metals, seven of them Cr's, were then 0.77 eV off, or 0.43 without Cr on BN, which was 2.2 eV too low. Three more were stopped unfinished.", "properties": {"electron barrier": {"bar": "missed, with an error in a change of substrate of 0.63 eV, against a bar of 0.40 and 1.31 for predicting no change", "least_change_taken_as_resolved": "0.65 eV"}, "hole barrier": {"bar": "missed, with an error in a change of substrate of 0.80 eV, against a bar of 0.40 and 1.71 for predicting no change", "least_change_taken_as_resolved": "0.8 eV"}}, "failed": {"a barrier's change between two metals on one substrate": "an error of 0.44 eV, against a bar of 0.40 and 0.38 for predicting no change", "work of separation": "an error in a change of 1.04 J/m², against a bar of 0.45 and 0.54 for predicting no change"}}, "known_limit": "Against measurements of liquid metals on crystals with a gap, this method's works of separation did worse than predicting no change. They are those of ideal, clean faces, and can be many times the measured ones, above all on diamond, SiC and nitrides.", "warnings": ["Nothing tests how far the two crystals would react in time, or whether this interface could be grown. Other faces, endings or oxygen contents can give very different values."], "caution": "Some of these results are doubtful; see the notes after them.", "substrate": {"formula": "Ag2BaSnS4", "space_group": "I222", "lattice_lengths_A": [6.845, 7.15, 8.089], "face": "(010)", "cells_in_the_ending": 1, "outer_planes_before_relaxing": "S₂, Ag₂BaSn at 1.4 Å, S₂ at 2.8 Å", "on_the_relaxed_bare_face": "each element's outermost atom lies at a depth of 0.0 Å for S, 1.3 Å for Sn, 1.4 Å for Ag and 1.5 Å for Ba", "hse06_gap_eV": 1.32, "r2scan_rvv10_gap_without_spin_orbit_coupling_eV": 0.72, "spin_orbit_coupling_included": true, "bare_ionisation_energy_eV": 5.44, "bare_electron_affinity_eV": 4.12}, "film": {"formula": "NbB2", "space_group": "P6/mmm", "lattice_lengths_A": [3.098, 3.098, 3.32], "face": "(11-20)", "cells_in_the_ending": 1, "outer_planes_before_relaxing": "NbB₂, NbB₂ at 1.5 Å", "on_the_relaxed_bare_face": "each element's outermost atom lies at a depth of 0.0 Å for B and 0.1 Å for Nb", "note": "The lattice lengths are the unstrained crystal's, and the bare levels the strained film's.", "bare_work_function_eV": 4.84}, "fit": "6 cells of NbB₂(11-20) on 2 of Ag₂BaSnS₄(010), with [0001] along [100], in 110.7 Å² and 256 atoms; the film is strained by +3.1% and +0.5% in the plane and −0.9% along its normal", "values": {"electron_barrier_eV": 0.97, "hole_barrier_eV": 0.35, "work_of_separation_J_per_m2": 1.65, "shortest_distance_across_A": 1.83, "interface_dipole_eV": -0.26}, "standard_errors": {"electron_barrier_eV": 0.2, "hole_barrier_eV": 0.2, "interface_dipole_eV": 0.2}, "definitions": {"electron_barrier_eV": "The substrate's conduction edge less the Fermi level.", "hole_barrier_eV": "The Fermi level less the substrate's valence edge.", "work_of_separation_J_per_m2": "The energy to part the interface into two relaxed slabs, with the film still strained.", "shortest_distance_across_A": "The shortest distance between an atom of the substrate and one of the film.", "interface_dipole_eV": "How far joining raises the film's levels against the substrate's, from where a common vacuum level puts them.", "standard_errors": "Rough allowances for tied endings, a field in a slab, charge in r²SCAN's bands or a semimetal's gap on the k-mesh. They aren't statistical, and leave out the method's own error."}, "search": ["the learned potential PET-MAD, with D3's dispersion, relaxed 32 placings, and has a work of separation of 1.71 J/m² for this one", "Ag₂BaSnS₄ ends, before relaxing and in one cell of its face, in S₂, Ag₂BaSn at 1.4 Å, S₂ at 2.8 Å", "NbB₂ ends, before relaxing and in one cell of its face, in NbB₂, NbB₂ at 1.5 Å"], "other_endings": [], "bonding": "shortest distance across 1.83 Å (B–S, the film's atom first); contacts within 1.17 times their covalent radii and 0.7 Å of both atoms' shortest: B–S 3.6 per nm² at 1.83–1.87 Å, B–Ag 3.6 per nm² at 2.25–2.37 Å, Nb–S 0.9 per nm² at 2.50 Å, Nb–Ag 2.7 per nm² at 2.85–3.01 Å, Nb–Sn 0.9 per nm² at 3.20 Å, B–Ba 1.8 per nm² at 3.25–3.31 Å", "structure": {"cell_A": [[6.845, 0.0, 0.0], [0.0, 16.179, 0.0], [0.0, 0.0, 50.4]], "symbols": "S S Ag Ag Ba Sn S S S S Ag Ag Ba Sn S S S S Ag Ag Ba Sn S S S S Ag Ag Ba Sn S S S S Ag Ag Ba Sn S S S S Ag Ag Ba Sn S S S S Ag Ag Ba Sn S S S S Ag Ag Ba Sn S S S S Ag Ag Ba Sn S S S S Ag Ag Ba Sn S S S S Ag Ag Ba Sn S S S S Ag Ag Ba Sn S S S S Ag Ag Ba Sn S S S S Ag Ag Ba Sn S S Nb B B Nb B B Nb B B Nb B B Nb B B Nb B B Nb B B Nb B B Nb B B Nb B B Nb B B Nb B B Nb B B Nb B B Nb B B Nb B B Nb B B Nb B B Nb B B Nb B B Nb B B Nb B B Nb B B Nb B B Nb B B Nb B B Nb B B Nb B B Nb B B Nb B B Nb B B Nb B B Nb B B Nb B B Nb B B Nb B B Nb B B Nb B B Nb B B Nb B B Nb B B Nb B B Nb B B Nb B B Nb B B Nb B B Nb B B Nb B B", "substrate_atoms": 112, "positions_from_the_learned_potential_A": [[4.74, 2.49, 6.91], [2.1, 5.6, 6.91], [0.14, 5.5, 8.32], [6.71, 2.59, 8.32], [3.42, 8.09, 8.44], [3.42, 4.05, 8.16], [1.96, 2.68, 9.57], [4.89, 5.41, 9.57], [1.41, 6.71, 10.57], [5.44, 1.39, 10.57], [3.4, 1.52, 11.92], [3.45, 6.56, 11.92], [0.0, 4.05, 11.89], [6.84, 0.0, 11.94], [5.45, 6.71, 13.32], [1.39, 1.38, 13.32], [4.81, 2.67, 14.12], [2.03, 5.42, 14.12], [0.0, 5.57, 15.51], [0.0, 2.52, 15.51], [3.42, 0.0, 15.51], [3.42, 4.04, 15.51], [2.03, 2.67, 16.9], [4.81, 5.42, 16.9], [1.39, 6.71, 17.69], [5.45, 1.38, 17.69], [3.42, 1.52, 19.08], [3.42, 6.57, 19.08], [0.0, 4.04, 19.08], [0.0, 0.0, 19.08], [5.45, 6.71, 20.47], [1.39, 1.38, 20.47], [4.81, 2.67, 21.27], [2.03, 5.42, 21.27], [0.0, 5.57, 22.66], [0.0, 2.52, 22.66], [3.42, 0.0, 22.66], [3.42, 4.04, 22.66], [2.03, 2.67, 24.05], [4.81, 5.42, 24.05], [1.39, 6.71, 24.84], [5.45, 1.38, 24.84], [3.44, 1.55, 26.25], [3.47, 6.61, 26.2], [6.8, 4.08, 26.24], [6.79, 16.13, 26.23], [5.51, 6.7, 27.6], [1.37, 1.34, 27.59], [4.93, 2.85, 28.41], [1.99, 5.82, 28.45], [0.81, 5.58, 30.66], [6.68, 3.04, 30.48], [3.5, 16.13, 29.64], [2.56, 3.52, 29.08], [0.36, 0.48, 31.12], [3.74, 2.62, 31.3], [4.74, 10.58, 6.91], [2.1, 13.69, 6.91], [0.14, 13.59, 8.32], [6.71, 10.68, 8.32], [3.42, 16.18, 8.44], [3.42, 12.14, 8.16], [1.96, 10.77, 9.57], [4.89, 13.5, 9.57], [1.41, 14.79, 10.57], [5.44, 9.48, 10.57], [3.4, 9.61, 11.92], [3.45, 14.65, 11.92], [0.0, 12.14, 11.89], [6.84, 8.09, 11.94], [5.45, 14.8, 13.32], [1.39, 9.47, 13.32], [4.81, 10.76, 14.12], [2.03, 13.51, 14.12], [0.0, 13.66, 15.51], [0.0, 10.61, 15.51], [3.42, 8.09, 15.51], [3.42, 12.13, 15.51], [2.03, 10.76, 16.9], [4.81, 13.51, 16.9], [1.39, 14.8, 17.69], [5.45, 9.47, 17.69], [3.42, 9.61, 19.08], [3.42, 14.66, 19.08], [0.0, 12.13, 19.08], [0.0, 8.09, 19.08], [5.45, 14.8, 20.47], [1.39, 9.47, 20.47], [4.81, 10.76, 21.27], [2.03, 13.51, 21.27], [0.0, 13.66, 22.66], [0.0, 10.61, 22.66], [3.42, 8.09, 22.66], [3.42, 12.13, 22.66], [2.03, 10.76, 24.05], [4.81, 13.51, 24.05], [1.39, 14.8, 24.84], [5.45, 9.47, 24.84], [3.45, 9.65, 26.23], [3.37, 14.64, 26.26], [6.77, 12.14, 26.32], [0.06, 8.13, 26.27], [5.4, 14.73, 27.62], [1.47, 9.57, 27.66], [4.91, 10.92, 28.81], [1.78, 13.51, 28.54], [0.45, 13.66, 30.7], [6.53, 10.9, 30.7], [3.7, 8.11, 29.68], [2.59, 11.51, 29.74], [0.26, 8.12, 31.13], [3.98, 13.41, 31.19], [2.04, 9.69, 43.42], [3.75, 11.52, 43.49], [3.75, 7.87, 43.49], [2.04, 7.0, 42.03], [3.75, 8.79, 41.99], [3.75, 10.59, 41.99], [2.04, 9.69, 40.45], [3.75, 11.49, 40.45], [3.75, 7.89, 40.45], [2.04, 7.0, 38.93], [3.75, 8.79, 38.93], [3.75, 10.59, 38.93], [2.04, 9.69, 37.38], [3.75, 11.49, 37.4], [3.75, 7.89, 37.4], [2.03, 7.0, 35.87], [3.75, 8.79, 35.88], [3.75, 10.59, 35.88], [2.07, 9.7, 34.32], [3.76, 11.48, 34.32], [3.76, 7.89, 34.34], [2.11, 12.32, 32.82], [3.76, 8.8, 32.82], [3.77, 10.52, 32.85], [2.04, 4.3, 43.42], [3.75, 6.13, 43.49], [3.75, 2.47, 43.49], [2.04, 1.6, 42.03], [3.75, 3.4, 41.99], [3.75, 5.2, 41.99], [2.04, 4.3, 40.45], [3.75, 6.1, 40.45], [3.75, 2.5, 40.45], [2.04, 1.6, 38.93], [3.75, 3.4, 38.93], [3.75, 5.2, 38.93], [2.03, 4.3, 37.38], [3.75, 6.1, 37.4], [3.75, 2.5, 37.39], [2.03, 1.6, 35.86], [3.75, 3.41, 35.87], [3.75, 5.2, 35.89], [2.02, 4.31, 34.33], [3.75, 6.11, 34.38], [3.75, 2.52, 34.34], [2.06, 7.01, 32.91], [3.73, 3.54, 32.87], [3.74, 5.27, 32.87], [2.04, 15.08, 43.42], [3.75, 0.73, 43.49], [3.75, 13.26, 43.49], [2.04, 12.39, 42.03], [3.75, 14.19, 41.99], [3.75, 15.98, 41.99], [2.04, 15.09, 40.45], [3.75, 0.71, 40.45], [3.75, 13.28, 40.45], [2.04, 12.39, 38.93], [3.75, 14.19, 38.93], [3.75, 15.98, 38.93], [2.04, 15.08, 37.38], [3.75, 0.71, 37.4], [3.75, 13.29, 37.39], [2.06, 12.38, 35.85], [3.75, 14.19, 35.86], [3.75, 15.99, 35.88], [2.05, 15.08, 34.33], [3.75, 0.73, 34.35], [3.75, 13.27, 34.31], [2.05, 1.58, 32.88], [3.76, 14.29, 32.82], [3.75, 16.0, 32.88], [5.46, 9.69, 43.42], [0.33, 11.52, 43.49], [0.33, 7.87, 43.49], [5.47, 7.0, 42.03], [0.33, 8.79, 41.99], [0.33, 10.59, 41.99], [5.46, 9.69, 40.45], [0.33, 11.49, 40.45], [0.33, 7.89, 40.45], [5.46, 7.0, 38.93], [0.33, 8.79, 38.93], [0.33, 10.59, 38.93], [5.47, 9.69, 37.39], [0.33, 11.49, 37.39], [0.33, 7.9, 37.39], [5.47, 7.0, 35.86], [0.33, 8.8, 35.86], [0.34, 10.59, 35.87], [5.45, 9.7, 34.34], [0.34, 11.49, 34.35], [0.33, 7.89, 34.32], [5.47, 12.37, 32.91], [0.33, 8.88, 32.84], [0.32, 10.6, 32.87], [5.46, 4.3, 43.42], [0.33, 6.13, 43.49], [0.33, 2.47, 43.49], [5.47, 1.6, 42.03], [0.33, 3.4, 41.99], [0.33, 5.2, 41.99], [5.46, 4.3, 40.45], [0.33, 6.1, 40.45], [0.33, 2.5, 40.45], [5.46, 1.6, 38.93], [0.33, 3.4, 38.93], [0.33, 5.2, 38.93], [5.48, 4.3, 37.38], [0.33, 6.1, 37.39], [0.33, 2.5, 37.39], [5.47, 1.61, 35.86], [0.33, 3.4, 35.86], [0.33, 5.2, 35.86], [5.48, 4.32, 34.32], [0.33, 6.11, 34.31], [0.33, 2.48, 34.3], [5.45, 7.0, 32.89], [0.31, 3.44, 32.79], [0.34, 5.16, 32.81], [5.46, 15.08, 43.42], [0.33, 0.73, 43.49], [0.33, 13.26, 43.49], [5.47, 12.39, 42.03], [0.33, 14.19, 41.99], [0.33, 15.98, 41.99], [5.46, 15.09, 40.45], [0.33, 0.71, 40.45], [0.33, 13.28, 40.45], [5.46, 12.39, 38.93], [0.33, 14.19, 38.93], [0.33, 15.98, 38.93], [5.47, 15.09, 37.38], [0.33, 0.7, 37.39], [0.33, 13.28, 37.39], [5.46, 12.39, 35.87], [0.34, 14.18, 35.87], [0.33, 15.97, 35.86], [5.46, 15.09, 34.34], [0.32, 0.69, 34.32], [0.35, 13.26, 34.33], [5.46, 1.58, 32.87], [0.33, 14.16, 32.86], [0.33, 15.9, 32.83]], "relaxed_positions_A": [[4.74, 2.49, 6.91], [2.1, 5.6, 6.91], [0.14, 5.5, 8.32], [6.71, 2.59, 8.32], [3.42, 8.09, 8.44], [3.42, 4.05, 8.16], [1.96, 2.68, 9.57], [4.89, 5.41, 9.57], [1.41, 6.71, 10.57], [5.44, 1.39, 10.57], [3.4, 1.52, 11.92], [3.45, 6.56, 11.92], [0.0, 4.05, 11.89], [6.84, 0.0, 11.94], [5.45, 6.71, 13.32], [1.39, 1.38, 13.32], [4.81, 2.67, 14.12], [2.03, 5.42, 14.12], [0.0, 5.57, 15.51], [0.0, 2.52, 15.51], [3.42, 0.0, 15.51], [3.42, 4.04, 15.51], [2.03, 2.67, 16.9], [4.81, 5.42, 16.9], [1.39, 6.71, 17.69], [5.45, 1.38, 17.69], [3.42, 1.52, 19.08], [3.42, 6.57, 19.08], [0.0, 4.04, 19.08], [0.0, 0.0, 19.08], [5.45, 6.71, 20.47], [1.39, 1.38, 20.47], [4.81, 2.67, 21.27], [2.03, 5.42, 21.27], [0.0, 5.57, 22.66], [0.0, 2.52, 22.66], [3.42, 0.0, 22.66], [3.42, 4.04, 22.66], [2.03, 2.67, 24.05], [4.81, 5.42, 24.05], [1.39, 6.71, 24.84], [5.45, 1.38, 24.84], [3.39, 1.46, 26.17], [3.47, 6.64, 26.19], [6.84, 4.09, 26.21], [6.79, 16.12, 26.24], [5.5, 6.7, 27.59], [1.4, 1.33, 27.58], [5.14, 2.9, 28.47], [2.0, 5.84, 28.46], [0.85, 5.59, 30.66], [6.63, 3.08, 30.53], [3.47, 16.12, 29.6], [2.73, 3.54, 28.97], [0.34, 0.46, 31.13], [3.7, 2.62, 31.28], [4.74, 10.58, 6.91], [2.1, 13.69, 6.91], [0.14, 13.59, 8.32], [6.71, 10.68, 8.32], [3.42, 16.18, 8.44], [3.42, 12.14, 8.16], [1.96, 10.77, 9.57], [4.89, 13.5, 9.57], [1.41, 14.79, 10.57], [5.44, 9.48, 10.57], [3.4, 9.61, 11.92], [3.45, 14.65, 11.92], [0.0, 12.14, 11.89], [6.84, 8.09, 11.94], [5.45, 14.8, 13.32], [1.39, 9.47, 13.32], [4.81, 10.76, 14.12], [2.03, 13.51, 14.12], [0.0, 13.66, 15.51], [0.0, 10.61, 15.51], [3.42, 8.09, 15.51], [3.42, 12.13, 15.51], [2.03, 10.76, 16.9], [4.81, 13.51, 16.9], [1.39, 14.8, 17.69], [5.45, 9.47, 17.69], [3.42, 9.61, 19.08], [3.42, 14.66, 19.08], [0.0, 12.13, 19.08], [0.0, 8.09, 19.08], [5.45, 14.8, 20.47], [1.39, 9.47, 20.47], [4.81, 10.76, 21.27], [2.03, 13.51, 21.27], [0.0, 13.66, 22.66], [0.0, 10.61, 22.66], [3.42, 8.09, 22.66], [3.42, 12.13, 22.66], [2.03, 10.76, 24.05], [4.81, 13.51, 24.05], [1.39, 14.8, 24.84], [5.45, 9.47, 24.84], [3.44, 9.65, 26.21], [3.38, 14.62, 26.24], [6.77, 12.14, 26.29], [0.05, 8.12, 26.27], [5.4, 14.71, 27.62], [1.47, 9.56, 27.65], [4.9, 10.93, 28.76], [1.76, 13.53, 28.53], [0.45, 13.66, 30.69], [6.49, 10.93, 30.69], [3.7, 8.14, 29.65], [2.63, 11.55, 29.73], [0.25, 8.13, 31.13], [4.0, 13.44, 31.18], [2.04, 9.69, 43.44], [3.75, 11.52, 43.51], [3.75, 7.86, 43.51], [2.04, 6.99, 42.05], [3.75, 8.79, 42.01], [3.75, 10.59, 42.01], [2.04, 9.69, 40.47], [3.75, 11.49, 40.47], [3.75, 7.89, 40.47], [2.04, 6.99, 38.95], [3.75, 8.79, 38.95], [3.75, 10.59, 38.95], [2.02, 9.69, 37.37], [3.75, 11.48, 37.42], [3.75, 7.9, 37.41], [2.03, 7.01, 35.89], [3.75, 8.79, 35.89], [3.75, 10.59, 35.89], [2.05, 9.7, 34.34], [3.77, 11.47, 34.33], [3.76, 7.89, 34.34], [2.15, 12.3, 32.81], [3.76, 8.79, 32.83], [3.75, 10.49, 32.82], [2.04, 4.29, 43.44], [3.75, 6.12, 43.51], [3.75, 2.47, 43.51], [2.04, 1.6, 42.05], [3.75, 3.4, 42.01], [3.75, 5.2, 42.01], [2.04, 4.3, 40.47], [3.75, 6.1, 40.47], [3.75, 2.5, 40.47], [2.04, 1.6, 38.95], [3.75, 3.4, 38.95], [3.75, 5.2, 38.95], [2.06, 4.29, 37.38], [3.75, 6.1, 37.42], [3.75, 2.5, 37.41], [2.03, 1.6, 35.87], [3.75, 3.4, 35.88], [3.75, 5.21, 35.89], [2.04, 4.3, 34.35], [3.74, 6.12, 34.37], [3.75, 2.52, 34.34], [2.03, 7.01, 32.93], [3.72, 3.55, 32.85], [3.75, 5.27, 32.85], [2.04, 15.08, 43.44], [3.75, 0.73, 43.51], [3.75, 13.26, 43.51], [2.04, 12.39, 42.05], [3.75, 14.18, 42.01], [3.75, 15.98, 42.01], [2.04, 15.08, 40.47], [3.75, 0.71, 40.47], [3.75, 13.28, 40.47], [2.04, 12.39, 38.95], [3.75, 14.19, 38.95], [3.75, 15.98, 38.95], [2.04, 15.08, 37.38], [3.75, 0.7, 37.41], [3.75, 13.29, 37.41], [2.05, 12.38, 35.87], [3.75, 14.18, 35.87], [3.75, 15.99, 35.89], [2.04, 15.07, 34.35], [3.74, 0.73, 34.35], [3.74, 13.28, 34.31], [2.03, 1.58, 32.88], [3.76, 14.31, 32.8], [3.74, 15.99, 32.89], [5.46, 9.69, 43.44], [0.33, 11.52, 43.51], [0.33, 7.86, 43.51], [5.46, 6.99, 42.05], [0.33, 8.79, 42.01], [0.33, 10.59, 42.01], [5.46, 9.69, 40.47], [0.33, 11.49, 40.47], [0.33, 7.89, 40.47], [5.46, 6.99, 38.95], [0.33, 8.79, 38.95], [0.33, 10.59, 38.95], [5.48, 9.7, 37.38], [0.33, 11.49, 37.41], [0.33, 7.89, 37.42], [5.47, 7.0, 35.88], [0.33, 8.79, 35.87], [0.34, 10.59, 35.88], [5.46, 9.7, 34.37], [0.35, 11.49, 34.34], [0.32, 7.9, 34.32], [5.45, 12.37, 32.92], [0.32, 8.89, 32.83], [0.31, 10.6, 32.86], [5.46, 4.29, 43.44], [0.33, 6.12, 43.51], [0.33, 2.47, 43.51], [5.46, 1.6, 42.05], [0.33, 3.4, 42.01], [0.33, 5.2, 42.01], [5.46, 4.3, 40.47], [0.33, 6.1, 40.47], [0.33, 2.5, 40.47], [5.46, 1.6, 38.95], [0.33, 3.4, 38.95], [0.33, 5.2, 38.95], [5.44, 4.3, 37.38], [0.33, 6.09, 37.41], [0.33, 2.51, 37.41], [5.47, 1.6, 35.88], [0.32, 3.4, 35.86], [0.32, 5.2, 35.87], [5.44, 4.31, 34.35], [0.33, 6.09, 34.32], [0.32, 2.48, 34.31], [5.47, 6.99, 32.91], [0.3, 3.45, 32.82], [0.34, 5.13, 32.81], [5.46, 15.08, 43.44], [0.33, 0.73, 43.51], [0.33, 13.26, 43.51], [5.46, 12.39, 42.05], [0.33, 14.18, 42.01], [0.33, 15.98, 42.01], [5.46, 15.08, 40.47], [0.33, 0.71, 40.47], [0.33, 13.28, 40.47], [5.46, 12.39, 38.95], [0.33, 14.19, 38.95], [0.33, 15.98, 38.95], [5.47, 15.09, 37.38], [0.33, 0.7, 37.41], [0.33, 13.29, 37.41], [5.47, 12.39, 35.88], [0.33, 14.17, 35.88], [0.33, 15.97, 35.87], [5.45, 15.09, 34.36], [0.32, 0.68, 34.32], [0.36, 13.26, 34.33], [5.46, 1.6, 32.87], [0.33, 14.16, 32.88], [0.33, 15.87, 32.82]], "largest_force_eV_per_A": 0.07}, "notes_on_the_results": {"warnings": ["The Fermi level has reached r²SCAN's own valence band, whose carriers hold it back, so the barriers are less sure. The edges are read just behind the relaxed atoms.", "The joined cell has rearranged, moving an atom of S in Ag₂BaSnS₄ by 3.2 Å, and another search could end elsewhere.", "The crystals have begun to react or mix, and the values include that. These atoms have lost at least half of their shortest bonds to their own crystal, and are bonded to the other: 1 S of Ag₂BaSnS₄ (from Ag to B)."]}, "run_times": ["structure search with the learned potential PET-MAD and D3 (256 atoms): 818 s on 16 vCPUs (AMD EPYC).", "r²SCAN+rVV10 potentials and edges of a bulk crystal in our DFT code (8 atoms): 7 s on 16 vCPUs (AMD EPYC).", "HSE06 band edges of a bulk crystal in our DFT code (8 atoms): 9 s on 16 vCPUs (AMD EPYC).", "r²SCAN+rVV10 relaxation of a slab in our DFT code, 3 runs (112 to 256 atoms): 117 to 630 s each on 16 vCPUs (AMD EPYC, Intel Xeon).", "r²SCAN+rVV10 single point of a slab in our DFT code (256 atoms): 449 s on 60 vCPUs (Intel Xeon).", "r²SCAN+rVV10 single point of a slab in our DFT code, 2 runs (112 to 144 atoms): 92 to 224 s each on 16 vCPUs (AMD EPYC, Intel Xeon)."]}